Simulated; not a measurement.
{"material": "I4₁md TaP(001) on F-43m ZnS(100)", "family": "metals on semiconductors and insulators", "design": {"substrate": "ZnS", "film": "TaP", "fit": 1}, "method": "One abrupt interface between two stoichiometric slabs in vacuum, at 0 K, with the film strained to the substrate. The bulk runs that line the slabs up are on that build too, but HSE06's edges are from an earlier one, and keep the places that they have there against the middle of r²SCAN+rVV10's gap. Indices are on the axes of each space group's standard setting. Each crystal was relaxed beforehand in r²SCAN+rVV10 in VASP. The learned potential PET-MAD ranked its faces and endings, and with D3 chose the arrangement, and but for magnetic metals and some other magnets set the film's thinning and inner displacements and each slab's far face, which DFT holds as they are. On earlier builds of our DFT code (PAW, 480 eV, dipole correction), r²SCAN+rVV10 first relaxed up to 6 Å on each side of the interface, and the same atoms of each slab alone, for up to three pairs of endings. The reported pair is the one that then had the highest work of separation less the cost of its two cuts, which is the potential's less what the bare slabs gain in DFT. The (001) of TaP is cut with its metal outermost. Wherever its bare slab's outer plane isn't yet wholly of P, the method starts that slab again with its outer bilayer slid and turned over, so that each Ta lies over an atom of P in the next bilayer, and each P over one of Ta. The film is then joined to the substrate again. PET-MAD, with D3, tries 48 placings of the two relaxed slabs as rigid bodies, and r²SCAN+rVV10 relaxes the best. That cell ends 0.61 J/m² above the first, so the first is reported. In the reported joined cell, TaP's outer plane is still wholly of Ta. The other bare slab is the search's own, and may not be its lowest. Band edges are those of the unstrained bulk crystals in HSE06, plus any spin–orbit shift, lined up by the atoms' potentials in each slab's middle, and followed to the interface along any field there. The spin–orbit shifts of ZnS are from r²SCAN in VASP.", "check_against_measurements": {"summary": "The barriers were compared with published measurements on 249 pairs, whatever face was measured and with a pair's two barriers related by its measured gap, and were 0.45 eV off for electrons and 0.53 for holes (root mean square), with the largest misses on wide gaps. Their differences between two substrates under one metal beat predicting none, though for electrons only narrowly without the gaps of over 5 eV, but those between two metals on one substrate didn't: they were 0.44 eV off against 0.38, though 70% of those measured at 0.2 eV or more had the right sign. The works were compared with those of 62 pairs, mostly from liquid drops on ceramics or glass and then raised by 28% (the median by which the solid metals' calculated surface energies exceed their liquids' measured surface tensions), and were 0.76 J/m² too high on average, most of all on nitrides, SiC and diamond, and their differences were worse than predicting none (1.04 against 0.54 J/m²). The dipole is unchecked. Where two metals' barriers were calculated to differ by 0.65 eV or more, the measured difference was typically a third of that, so a ranking of metals is the calculation's, and may not hold in real contacts. The 25 electron barriers that were calculated at 0.6 eV or less, with 1.5 eV or more for holes, were 0.5 eV too low on average. About a fifth of the library was added after this comparison: most of its magnets, ordered alloys and semimetals, every crystal of over 24 atoms, and those with Pr, Nd or a noble gas. Eleven electron barriers with those metals, seven of them Cr's, were then 0.77 eV off, or 0.43 without Cr on BN, which was 2.2 eV too low. Three more were stopped unfinished.", "properties": {"electron barrier": {"bar": "missed, with an error in a change of substrate of 0.63 eV, against a bar of 0.40 and 1.31 for predicting no change", "least_change_taken_as_resolved": "0.65 eV"}, "hole barrier": {"bar": "missed, with an error in a change of substrate of 0.80 eV, against a bar of 0.40 and 1.71 for predicting no change", "least_change_taken_as_resolved": "0.8 eV"}}, "failed": {"a barrier's change between two metals on one substrate": "an error of 0.44 eV, against a bar of 0.40 and 0.38 for predicting no change", "work of separation": "an error in a change of 1.04 J/m², against a bar of 0.45 and 0.54 for predicting no change"}}, "known_limit": "Against measurements of liquid metals on crystals with a gap, this method's works of separation did worse than predicting no change. They are those of ideal, clean faces, and can be many times the measured ones, above all on diamond, SiC and nitrides. Our DFT code often warns that a k-mesh, which is shifted off Γ, lacks the crystal's symmetry. For 107 bulk crystals with that warning, the HSE06 gaps were within 0.1 eV of VASP's. Its effect on the slabs is untested.", "warnings": ["Nothing tests how far the two crystals would react in time, or whether this interface could be grown. Other faces, endings or oxygen contents can give very different values."], "caution": "Some of these results are doubtful; see the notes after them.", "substrate": {"formula": "ZnS", "space_group": "F-43m", "lattice_lengths_A": [5.37, 5.37, 5.37], "face": "(100)", "cells_in_the_ending": 2, "outer_planes_before_relaxing": "S, Zn₂ at 1.3 Å, S₂ at 2.7 Å", "on_the_relaxed_bare_face": "each element's outermost atom lies at a depth of 0.0 Å for S and 1.6 Å for Zn", "hse06_gap_eV": 3.4, "r2scan_rvv10_gap_without_spin_orbit_coupling_eV": 2.71, "spin_orbit_coupling_included": true, "bare_ionisation_energy_eV": null, "bare_electron_affinity_eV": null}, "film": {"formula": "TaP", "space_group": "I4_1md", "lattice_lengths_A": [3.318, 3.318, 11.35], "face": "(001)", "cells_in_the_ending": 1, "outer_planes_before_relaxing": "Ta, P at 0.9 Å, Ta at 2.8 Å", "on_the_relaxed_bare_face": "each element's outermost atom lies at a depth of 0.0 Å for P and 0.9 Å for Ta", "note": "The lattice lengths are the unstrained crystal's, and the bare levels the strained film's.", "bare_work_function_eV": 4.45}, "fit": "5 cells of TaP(001) on 4 of ZnS(100), with [2-10] along [01-1], in 57.7 Å² and 106 atoms; the film is strained by +2.4% and +2.4% in the plane and −1.8% along its normal", "values": {"electron_barrier_eV": 2.17, "hole_barrier_eV": 1.24, "work_of_separation_J_per_m2": null, "shortest_distance_across_A": 2.37, "interface_dipole_eV": null}, "standard_errors": {"electron_barrier_eV": 0.52, "hole_barrier_eV": 0.52, "work_of_separation_J_per_m2": null, "shortest_distance_across_A": 0.08, "interface_dipole_eV": null}, "definitions": {"electron_barrier_eV": "The substrate's conduction edge less the Fermi level.", "hole_barrier_eV": "The Fermi level less the substrate's valence edge.", "work_of_separation_J_per_m2": "The energy to part the interface into two relaxed slabs, with the film still strained.", "shortest_distance_across_A": "The shortest distance between an atom of the substrate and one of the film.", "interface_dipole_eV": "How far joining raises the film's levels against the substrate's, from where a common vacuum level puts them.", "standard_errors": "Rough allowances for tied endings, a field in a slab, charge in r²SCAN's bands or a semimetal's gap on the k-mesh. They aren't statistical, and leave out the method's own error."}, "search": ["ZnS(100) is made neutral by a partly filled outer plane, and ends, before relaxing and in 2 cells of its face, in S, Zn₂ at 1.3 Å, S₂ at 2.7 Å", "TaP ends, before relaxing and in one cell of its face, in Ta, P at 0.9 Å, Ta at 2.8 Å"], "other_endings": null, "bonding": "shortest distance across 2.37 Å (Ta–S, the film's atom first); contacts within 1.17 times their covalent radii and 0.7 Å of both atoms' shortest: Ta–S 6.9 per nm² at 2.37–2.52 Å, Ta–Zn 10.4 per nm² at 2.77–2.92 Å", "structure": {"cell_A": [[0.0, 7.595, 0.0], [-7.595, 0.0, 0.0], [0.0, 0.0, 46.08]], "symbols": "S Zn Zn S S Zn Zn S S Zn Zn S S Zn Zn S S Zn Zn S S Zn Zn S S Zn Zn S S Zn Zn S S Zn Zn S S Zn Zn S S Zn Zn S S Zn Zn S S Zn Zn S S Zn Zn S P Ta P Ta P Ta P Ta P Ta P Ta P Ta P Ta P Ta P Ta P Ta P Ta P Ta P Ta P Ta P Ta P Ta P Ta P Ta P Ta P Ta P Ta P Ta P Ta P Ta", "substrate_atoms": 56, "positions_from_the_learned_potential_A": [[-0.0, 1.9, 6.99], [-0.0, 0.45, 8.6], [-0.0, 3.35, 8.6], [-5.7, 3.8, 9.86], [-1.9, 3.8, 9.86], [-5.67, 1.9, 11.22], [-1.93, 1.9, 11.22], [-0.0, 1.9, 12.54], [-0.0, 5.7, 12.57], [-3.8, 3.8, 13.9], [0.0, 3.8, 13.9], [-5.7, 3.8, 15.24], [-1.9, 3.8, 15.24], [-5.7, 1.9, 16.58], [-1.9, 1.9, 16.58], [0.0, 1.9, 17.93], [0.0, 5.7, 17.93], [-3.8, 3.8, 19.27], [0.0, 3.8, 19.27], [-5.7, 3.8, 20.63], [-1.9, 3.83, 20.58], [-1.88, 5.63, 22.04], [-1.89, 1.94, 21.87], [-0.05, 1.85, 23.24], [-7.53, 5.66, 23.33], [-0.54, 7.57, 24.71], [-7.1, 3.65, 24.66], [-1.91, 4.17, 25.35], [-3.8, 5.7, 6.99], [-3.8, 4.25, 8.6], [-3.8, 7.15, 8.6], [-1.9, 0.0, 9.86], [-5.7, 0.0, 9.86], [-1.88, 5.7, 11.22], [-5.72, 5.7, 11.22], [-3.8, 5.7, 12.54], [-3.8, 1.9, 12.57], [0.0, 0.0, 13.9], [-3.8, 0.0, 13.9], [-1.9, 0.0, 15.24], [-5.7, 0.0, 15.24], [-1.9, 5.7, 16.58], [-5.7, 5.7, 16.58], [-3.8, 5.7, 17.93], [-3.8, 1.9, 17.93], [0.0, 0.0, 19.27], [-3.8, 0.0, 19.27], [-1.9, 7.55, 20.64], [-5.7, 0.0, 20.57], [-5.72, 1.85, 21.94], [-5.69, 5.76, 21.94], [-3.84, 5.68, 23.32], [-3.77, 1.86, 23.2], [-4.14, 3.63, 24.65], [-3.28, 0.0, 24.68], [-5.71, 0.34, 25.33], [-4.32, 7.37, 39.09], [-5.08, 2.05, 38.24], [-5.85, 0.53, 36.3], [-3.57, 1.29, 35.37], [-5.09, 2.06, 33.51], [-4.33, 7.37, 32.6], [-3.58, 1.3, 30.72], [-5.85, 0.54, 29.81], [-4.27, 7.36, 27.94], [-3.47, 5.01, 27.1], [-5.84, 4.33, 39.09], [-6.6, 6.6, 38.24], [-7.36, 5.09, 36.3], [-5.09, 5.85, 35.37], [-6.6, 6.61, 33.51], [-5.85, 4.33, 32.6], [-5.08, 5.86, 30.73], [-7.35, 5.09, 29.85], [-5.82, 4.41, 27.9], [-5.19, 2.11, 27.0], [-1.28, 5.85, 39.09], [-2.04, 0.53, 38.24], [-2.81, 6.61, 36.3], [-0.53, 7.37, 35.37], [-2.05, 0.54, 33.51], [-1.29, 5.85, 32.6], [-0.52, 7.38, 30.74], [-2.8, 6.62, 29.84], [-1.28, 5.86, 28.0], [-0.56, 3.6, 27.24], [-2.8, 2.81, 39.09], [-3.56, 5.08, 38.24], [-4.33, 3.57, 36.3], [-2.05, 4.33, 35.37], [-3.57, 5.09, 33.51], [-2.81, 2.82, 32.6], [-2.06, 4.33, 30.73], [-4.33, 3.59, 29.82], [-2.86, 2.73, 27.95], [-1.99, 0.48, 27.13], [-7.36, 1.29, 39.09], [-0.53, 3.56, 38.24], [-1.29, 2.05, 36.3], [-6.61, 2.81, 35.37], [-0.53, 3.57, 33.51], [-7.36, 1.3, 32.6], [-6.6, 2.82, 30.73], [-1.3, 2.05, 29.84], [-7.38, 1.34, 27.97], [-6.63, 6.71, 27.18]], "relaxed_positions_A": [[-0.0, 1.9, 6.99], [-0.0, 0.45, 8.6], [-0.0, 3.35, 8.6], [-5.7, 3.8, 9.86], [-1.9, 3.8, 9.86], [-5.67, 1.9, 11.22], [-1.93, 1.9, 11.22], [-0.0, 1.9, 12.54], [-0.0, 5.7, 12.57], [-3.8, 3.8, 13.9], [0.0, 3.8, 13.9], [-5.7, 3.8, 15.24], [-1.9, 3.8, 15.24], [-5.7, 1.9, 16.58], [-1.9, 1.9, 16.58], [0.0, 1.9, 17.93], [0.0, 5.7, 17.93], [-3.8, 3.8, 19.27], [0.0, 3.8, 19.27], [-5.7, 3.78, 20.64], [-1.9, 3.83, 20.59], [-1.87, 5.63, 22.05], [-1.9, 1.93, 21.87], [-0.04, 1.86, 23.24], [-7.52, 5.69, 23.35], [-0.51, 7.63, 24.73], [-7.06, 3.67, 24.64], [-1.87, 4.13, 25.34], [-3.8, 5.7, 6.99], [-3.8, 4.25, 8.6], [-3.8, 7.15, 8.6], [-1.9, 0.0, 9.86], [-5.7, 0.0, 9.86], [-1.88, 5.7, 11.22], [-5.72, 5.7, 11.22], [-3.8, 5.7, 12.54], [-3.8, 1.9, 12.57], [0.0, 0.0, 13.9], [-3.8, 0.0, 13.9], [-1.9, 0.0, 15.24], [-5.7, 0.0, 15.24], [-1.9, 5.7, 16.58], [-5.7, 5.7, 16.58], [-3.8, 5.7, 17.93], [-3.8, 1.9, 17.93], [0.0, 0.0, 19.27], [-3.8, 0.0, 19.27], [-1.9, 7.55, 20.64], [-5.69, -0.02, 20.57], [-5.71, 1.83, 21.95], [-5.7, 5.74, 21.95], [-3.84, 5.61, 23.35], [-3.76, 1.8, 23.23], [-4.13, 3.57, 24.68], [-3.31, -0.11, 24.71], [-5.69, 0.37, 25.35], [-4.34, 7.4, 39.12], [-5.1, 2.08, 38.27], [-5.87, 0.57, 36.33], [-3.59, 1.33, 35.4], [-5.11, 2.09, 33.54], [-4.35, 7.41, 32.63], [-3.6, 1.33, 30.76], [-5.86, 0.56, 29.81], [-4.3, 7.4, 27.93], [-3.49, 5.07, 27.03], [-5.86, 4.36, 39.12], [-6.62, 6.64, 38.27], [-7.38, 5.12, 36.33], [-5.11, 5.88, 35.4], [-6.63, 6.65, 33.54], [-5.87, 4.37, 32.63], [-5.1, 5.89, 30.76], [-7.37, 5.13, 29.87], [-5.82, 4.46, 27.91], [-5.19, 2.16, 27.01], [-1.3, 5.88, 39.12], [-2.07, 0.56, 38.27], [-2.83, 6.64, 36.33], [-0.55, 7.4, 35.4], [-2.07, 0.57, 33.54], [-1.31, 5.89, 32.63], [-0.54, 7.41, 30.76], [-2.84, 6.65, 29.86], [-1.32, 5.89, 28.01], [-0.52, 3.64, 27.22], [-2.82, 2.85, 39.12], [-3.58, 5.12, 38.27], [-4.35, 3.6, 36.33], [-2.07, 4.37, 35.4], [-3.59, 5.13, 33.54], [-2.83, 2.85, 32.63], [-2.07, 4.37, 30.76], [-4.35, 3.61, 29.84], [-2.87, 2.78, 27.97], [-2.02, 0.5, 27.09], [-7.38, 1.33, 39.12], [-0.55, 3.6, 38.27], [-1.31, 2.09, 36.33], [-6.63, 2.85, 35.4], [-0.55, 3.61, 33.54], [-7.38, 1.33, 32.63], [-6.61, 2.85, 30.75], [-1.32, 2.09, 29.87], [-7.42, 1.37, 27.98], [-6.69, 6.72, 27.12]], "largest_force_eV_per_A": 0.072}, "notes_on_the_results": {"warnings": ["ZnS's bare levels, and so the dipole, are those of its partly filled plane, and may be far from a real surface's. So may the line-up, where the crystals hardly bond.", "TaP has few states at its Fermi level, which its faces, strain or doping can therefore move, and it's calculated without spin–orbit coupling.", "Alone, the slab of TaP has rearranged, moving an atom of Ta by 2.0 Å. Its bare levels are that slab's, and the work is measured against it.", "The new slab is one more start, and not a search of the face's reconstructions, and the second joined cell is one more placing. A lower joined cell would have a higher work, and could have another line-up and dipole. The comparison with measurements had each search's own bare slabs and joined cell, so it doesn't test a work that is found this way.", "The pairs of endings were ranked before this one was started again, and another could come first if it were too. The standard errors don't allow for that.", "Only the first pair of endings was started again, so the others' values aren't given.", "Another pair of endings tied with the first, in that ranking or in the potential's alone."], "why_null": "Values of bare_ionisation_energy_eV, bare_electron_affinity_eV, work_of_separation_J_per_m2, interface_dipole_eV and other_endings that aren't known to be sound are left out."}, "run_times": ["structure search with the learned potential PET-MAD and D3 (106 atoms): 198 s on 16 vCPUs (AMD EPYC).", "r²SCAN+rVV10 potentials and edges of a bulk crystal in our DFT code (2 atoms): 4 s on 16 vCPUs (AMD EPYC).", "HSE06 band edges of a bulk crystal in our DFT code (2 atoms): 9 s on 16 vCPUs (Intel Xeon).", "r²SCAN+rVV10 relaxation of a slab in our DFT code, 5 runs (50 to 106 atoms): 17 to 143 s each on 16 vCPUs (AMD EPYC).", "r²SCAN+rVV10 single point of a slab in our DFT code, 2 runs (106 atoms): 186 to 296 s each on 60 vCPUs (AMD EPYC, Intel Xeon).", "r²SCAN+rVV10 single point of a slab in our DFT code, 3 runs (50 to 56 atoms): 102 to 220 s each on 16 vCPUs (AMD EPYC).", "r²SCAN+rVV10 single point of a slab in our DFT code, 2 runs (106 atoms): 438 to 474 s each on 32 vCPUs (Intel Xeon).", "r²SCAN+rVV10 single point of a slab in our DFT code, 3 runs (50 to 56 atoms): 61 to 113 s each on 16 vCPUs (AMD EPYC, Intel Xeon).", "potentials and band edges of a bulk crystal in our DFT code, in r²SCAN+rVV10 (2 atoms): 8 s on 16 vCPUs (Intel Xeon).", "r²SCAN+rVV10 relaxation of a slab in our DFT code, 2 runs (50 to 106 atoms): 270 to 605 s each on 8 vCPUs (Intel Xeon).", "search of a film's placings with the learned potential PET-MAD and D3 (106 atoms): 65 s on 16 vCPUs (AMD EPYC).", "HSE06 band edges of ZnS, at listed points and over the zone, in our DFT code (2 atoms): 8 s on 16 vCPUs (AMD EPYC)."]}